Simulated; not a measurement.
{"formula": "MnTi4S8", "space_group": "C2/m", "property": "plasma frequency and Fermi velocity", "method": {"name": "r²SCAN", "program": "The DFT code and BoltzTraP2 26.3.1", "known_error": "In our tests on 28 metals, its plasma frequencies missed the measured ones by 13% in the median and were mostly too high, most of all in the magnets Fe and FeSn, at 1.7 and 2.6 times the measured."}, "notes": ["BoltzTraP2 interpolated the bands from 632 irreducible k-points. The sums over the Fermi surface are at 300 K, without spin–orbit coupling. The plasma frequency is Drude's, unscreened. All electrons are taken to have one mean free path λ, which isn't calculated. Correlations that make electrons heavier are left out.", "These are the figures of the magnetic order that is given, and can change much with that order.", "The remaining notes are on the crystal's structure and ground state.", "Without a U, r²SCAN can turn an insulating sulfide or selenide with moments into a metal, as r²SCAN did GaV₄S₈ in our tests, though most such metals had no gap in HSE06 either.", "r²SCAN can give a metal moments that are too large, or that the real one lacks, and can choose the wrong order."], "caution": "The crystal's structure or ground state is in some doubt; see the notes after the results.", "values": {"plasma_frequency_eV": 1.94, "rms_fermi_velocity_1e5_m_per_s": 2.82, "resistivity_times_mean_free_path_1e-16_ohm_m2": 38.9, "lowest_plasma_frequency_eV": 1.09, "highest_plasma_frequency_eV": 2.38, "resistivity_times_mean_free_path_along_best_axis_1e-16_ohm_m2": 26.9, "resistivity_times_mean_free_path_along_worst_axis_1e-16_ohm_m2": 100, "spin_polarisation_of_current_percent": -50}, "structure": {"cell": {"a": 11.897, "b": 6.875, "c": 8.363, "beta": 134.78}, "sites": [["Mn", "2a", 0, 0, 0], ["Ti", "4h", 0, 0.2594, 0.5], ["Ti", "4i", 0.2585, 0, 0.0061], ["S", "4i", 0.031, 0, 0.3302], ["S", "4i", 0.4617, 0, 0.6664], ["S", "8j", 0.2132, 0.2478, 0.1691]], "relaxed_in": "r²SCAN", "starting_structure": "a guess, made by putting other elements into another crystal's structure, and relaxing or resizing it with learned potentials"}, "ground_state": {"method": "r²SCAN", "program": "dft", "energy_above_hull_meV_per_atom": 0, "magnetic_order": "ferrimagnetic", "kind_of_order_is_decided_in_this_method": false}, "notes_on_the_results": {"notes": ["The plasma frequency is 2.38 eV at 2° from the normal to the ab plane, 2.10 along b and 1.09 at 2° from a, with a root mean square of 1.94.", "The resistivity times λ is 26.9 × 10⁻¹⁶ Ω m² normal to the ab plane, 33.4 along b and 100 along a, with a harmonic mean of 38.9.", "The mean plasma frequency is 0.97 eV for the majority spin and 1.68 eV for the minority spin, which add in squares. In these sums the two spins have 0.08 and 0.26 states per eV and atom, with root-mean-square velocities of 2.90 and 2.80 × 10⁵ m/s. With one relaxation time, the current's spin polarisation is 50%, in favour of the minority spin.", "The remaining notes are on the crystal's structure and ground state.", "The magnetic order is undecided, since the lowest states are too close to rank with confidence."]}, "run_times": {"this_property": ["r²SCAN single point with band energies, 6 runs (13 atoms, 392 k-points, spin-polarised): from 24 s (bands at 316 k-points) to 63 s (bands at 320 k-points) on 16 vCPUs (AMD EPYC), summing to 4.5 min.", "BoltzTraP2, band interpolation and Boltzmann transport, 3 runs (13 atoms, 12 bands): from 6 s (100 irreducible k-points) to 7 s (632 irreducible k-points) on 4 vCPUs (AMD EPYC), summing to 19 s.", "Together these used 73 vCPU-minutes."]}}